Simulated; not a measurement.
{"formula": "Gd4Zr3O12", "space_group": "P-1", "property": "magnetic ordering temperature, exchange couplings and magnons", "method": {"name": "r²SCAN fit to collinear orders' energies, with a classical Monte Carlo", "program": "The DFT code and UppASD 6.0.2", "known_error": "Our tests had too few crystals with such spins to give its error."}, "notes": ["These values belong to the calculated collinear order, which may well not be the real one, and another order would have others.", "The couplings are from the energies of collinear orders, with the relaxed crystal held. 27 runs were made, in cells of up to 38 atoms. The k-meshes have 24 to 48 points.", "The model leaves out anisotropy, which can hold a collinear order against a small gain.", "The Curie–Weiss temperature is much rougher than an ordering temperature, and can have the wrong sign where couplings compete.", "A coupling's neighbours are the number of such pairs that an atom of its first site has, on average.", "With the same couplings, quantum spins S would have mean-field and Curie–Weiss temperatures (S + 1)/S times as large as these classical ones.", "The model leaves out the spins' dipolar energy, which matters where they order at a few kelvin.", "An element's sites are numbered as they come in the structure.", "The remaining notes are on the crystal's structure and ground state.", "The gap in r²SCAN is typically 20 to 30% too narrow, by our tests.", "r²SCAN can choose the wrong magnetic order, or give one to a crystal that really has none."], "caution": "Some of these results are doubtful; see the notes after them.", "structure": {"cell": {"a": 6.37, "b": 6.435, "c": 6.637, "alpha": 99.89, "beta": 98.14, "gamma": 99.83}, "sites": [["Gd", "2i", 0.3004, 0.1345, 0.6091], ["Gd", "2i", 0.3849, 0.6998, 0.8666], ["Zr", "1a", 0, 0, 0], ["Zr", "2i", 0.1525, 0.601, 0.3321], ["O", "2i", 0.0152, 0.6806, 0.8765], ["O", "2i", 0.0785, 0.9068, 0.2992], ["O", "2i", 0.1688, 0.4316, 0.5743], ["O", "2i", 0.312, 0.0637, 0.9406], ["O", "2i", 0.4078, 0.8094, 0.5629], ["O", "2i", 0.4126, 0.5842, 0.1814]], "relaxed_in": "r²SCAN", "starting_structure": "a guess, made by putting other elements into another crystal's structure, and relaxing or resizing it with learned potentials"}, "values": {"neel_temperature_K": null, "mean_field_temperature_K": null, "curie_weiss_temperature_K": -13, "model_keeps_the_order": false, "magnon_bandwidth_meV": null, "mean_spins_with_what_they_induce_μB": {"Gd1": 7.0, "Gd2": 7.0}, "chief_couplings": [{"pair": "Gd1–Gd2", "distance_Å": 3.6, "neighbours": 1, "spins": "opposed", "J_meV": -0.86}, {"pair": "Gd1–Gd2", "distance_Å": 3.65, "neighbours": 1, "spins": "opposed", "J_meV": -0.75}, {"pair": "Gd1–Gd2", "distance_Å": 3.65, "neighbours": 1, "spins": "opposed", "J_meV": -0.51}, {"pair": "Gd1–Gd2", "distance_Å": 4.16, "neighbours": 1, "spins": "parallel", "J_meV": -0.25}, {"pair": "Gd1–Gd2", "distance_Å": 5.38, "neighbours": 1, "spins": "parallel", "J_meV": -0.01}, {"pair": "Gd1–Gd2", "distance_Å": 6.08, "neighbours": 1, "spins": "opposed", "J_meV": 0.02}, {"pair": "Gd1–Gd1", "distance_Å": 3.64, "neighbours": 1, "spins": "opposed", "J_meV": -1.03}, {"pair": "Gd1–Gd1", "distance_Å": 3.88, "neighbours": 1, "spins": "opposed", "J_meV": -0.28}, {"pair": "Gd1–Gd1", "distance_Å": 5.48, "neighbours": 1, "spins": "opposed", "J_meV": -0.03}, {"pair": "Gd2–Gd2", "distance_Å": 3.74, "neighbours": 1, "spins": "parallel", "J_meV": -0.73}, {"pair": "Gd2–Gd2", "distance_Å": 3.9, "neighbours": 1, "spins": "parallel", "J_meV": -0.14}]}, "ground_state": {"method": "r²SCAN", "program": "dft", "energy_above_hull_meV_per_atom": 0, "magnetic_order": "antiferromagnetic", "kind_of_order_is_decided_in_this_method": false}, "notes_on_the_results": {"notes": ["They are fitted to E = −Σ J e·e over pairs of unit vectors, so a positive J favours parallel spins. There are 16 couplings, out to 6.2 Å, which take in those of longer bonds. Of the couplings, 5 are too small to tell from none, and taken as none. The fit misses the energies by 0.00 meV per spin, where those energies span 2.8 meV per spin.", "All of one atom's couplings add up to: Gd1 +3.18, Gd2 +0.98 meV. In such a sum each counts as positive where it favours this order. In the model, parallel spins lie 2.8 meV per spin above this order, with the structure held.", "Cooled in UppASD, the model ends in a spiral or canted state, 0.01 meV per spin below this order. That gain is 1.1% of the cooled state's energy. In that state the Gd1–Gd2 pairs at 3.65 Å that are opposed in this order have a mean cosine of −0.78, and the Gd2–Gd2 pairs at 3.74 Å that are parallel in this order have a mean cosine of +0.23.", "In a classical Monte Carlo (UppASD) the cooled state orders at 3.9 K, against 9.2 K in mean field. Since that state isn't the collinear order that was calculated, neither of its temperatures is given as a value.", "The remaining notes are on the crystal's structure and ground state.", "Learned potentials relaxed some other structures of this formula and put them higher, and DFT didn't calculate them, so one may still be lower.", "The magnetic order is undecided, since the lowest states are too close to rank with confidence."]}, "run_times": {"this_property": ["r²SCAN single point, 27 runs (spin-polarised): from 14 s (19 atoms, 48 k-points) to 1.7 min (38 atoms, 24 k-points) on 16 vCPUs, summing to 18 min.", "UppASD, classical Heisenberg Monte Carlo temperature scan with the model's ground state (8 spins and 34 couplings per cell, supercells of some thousands of spins): 83 s on 16 vCPUs (AMD EPYC).", "Together these used 5.1 vCPU-hours."]}}